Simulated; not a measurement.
{"series": "Guests on sites of Pt at the top of the slip by 1/6[1 1 -2] on (1 1 1) in fcc Pt", "what_changes": "the guest", "about": "These values are gathered from the members' own records, and the series may have further members that aren't given here. A pair of members is compared in the methods that have both. The methods disagree on it if two put it in opposite orders, each by more than any stated margin, and it's otherwise too close to tell if one is within that margin. Signs are counted likewise. A percentage is null where the mean size is within the margin. Agreement between methods doesn't show that they're right.", "quantities": [{"quantity": "the segregation energy on the site nearest the fault's middle, in eV", "methods_and_checks": ["Each energy is against a site far from the fault, and is negative where the fault binds the guest. r²SCAN relaxed a member in our DFT code, with plane waves and PAW, and any other functional is a single point on that structure, scaled to its own volume but for HSE06 and TASK. These segregation energies haven't been checked against measurements."], "members": [{"member": "a vacancy of Pt", "r2SCAN": 0.133, "PBEsol": 0.103, "RPBE": 0.094}, {"member": "Li on a site of Pt", "r2SCAN": 0.073, "PBEsol": 0.046, "RPBE": 0.042}, {"member": "Be on a site of Pt", "r2SCAN": 0.092, "PBEsol": 0.099, "RPBE": 0.066}, {"member": "Mg on a site of Pt", "r2SCAN": 0.0, "PBEsol": -0.025, "RPBE": -0.021}, {"member": "Al on a site of Pt", "r2SCAN": 0.037, "PBEsol": 0.008, "RPBE": 0.018}, {"member": "Si on a site of Pt", "r2SCAN": -0.11, "PBEsol": 0.09, "RPBE": -0.086}, {"member": "P on a site of Pt", "note": "The guest lies 0.67 Å off its site at the reference, and not every direction was tried at each site. ", "r2SCAN": -0.345, "PBEsol": -0.241, "RPBE": -0.284}, {"member": "S on a site of Pt", "note": "The guest lies 0.73 Å off its site at the reference, and not every direction was tried at each site. ", "r2SCAN": -0.309, "PBEsol": -0.232, "RPBE": -0.262}, {"member": "Ca on a site of Pt", "r2SCAN": -0.22, "PBEsol": -0.199, "RPBE": -0.211}, {"member": "Sc on a site of Pt", "r2SCAN": -0.068, "PBEsol": -0.076, "RPBE": -0.071}, {"member": "Ti on a site of Pt", "note": "The two farthest sites differ by 0.016 eV, or 27% of the largest energy near the fault, so the reference is that uncertain.", "r2SCAN": 0.017, "PBEsol": -0.004, "RPBE": 0.002}, {"member": "V on a site of Pt", "note": "The two farthest sites differ by 0.019 eV, or 42% of the largest energy near the fault, so the reference is that uncertain. In PBEsol the largest moments at the main sites are 0, 0, 0 and 0 μB, unlike r²SCAN's, so its energies are of another magnetic state. In RPBE the largest moments at the main sites are 0, 0, 0 and 0 μB, unlike r²SCAN's, so its energies are of another magnetic state.", "r2SCAN": 0.039, "PBEsol": 0.022, "RPBE": 0.021}, {"member": "Cr on a site of Pt", "note": "r²SCAN magnetised the whole cell, though the host isn't a magnet.", "r2SCAN": 0.055, "PBEsol": 0.063, "RPBE": 0.053}, {"member": "Mn on a site of Pt", "r2SCAN": 0.03, "PBEsol": 0.029, "RPBE": 0.018}, {"member": "Fe on a site of Pt", "note": "r²SCAN magnetised the whole cell, though the host isn't a magnet.", "r2SCAN": 0.053, "PBEsol": 0.031, "RPBE": 0.028}, {"member": "Co on a site of Pt", "note": "r²SCAN magnetised the whole cell, though the host isn't a magnet.", "r2SCAN": 0.153, "PBEsol": 0.058, "RPBE": 0.074}, {"member": "Ni on a site of Pt", "note": "r²SCAN magnetised the whole cell, though the host isn't a magnet.", "r2SCAN": 0.072, "PBEsol": 0.066, "RPBE": 0.057}, {"member": "Cu on a site of Pt", "r2SCAN": 0.065, "PBEsol": 0.046, "RPBE": 0.039}, {"member": "Zn on a site of Pt", "r2SCAN": 0.031, "PBEsol": 0.009, "RPBE": 0.007}, {"member": "Ga on a site of Pt", "r2SCAN": 0.004, "PBEsol": -0.023, "RPBE": -0.018}, {"member": "Ge on a site of Pt", "r2SCAN": -0.069, "PBEsol": -0.089, "RPBE": -0.083}, {"member": "As on a site of Pt", "r2SCAN": -0.215, "PBEsol": -0.136, "RPBE": -0.159}, {"member": "Se on a site of Pt", "note": "The guest lies 0.44 Å off its site at the reference, and not every direction was tried at each site. ", "r2SCAN": -0.281, "PBEsol": -0.222, "RPBE": -0.229}, {"member": "Y on a site of Pt", "r2SCAN": -0.277, "PBEsol": -0.254, "RPBE": -0.243}, {"member": "Zr on a site of Pt", "r2SCAN": -0.136, "PBEsol": -0.139, "RPBE": -0.119}, {"member": "Nb on a site of Pt", "r2SCAN": -0.062, "PBEsol": -0.073, "RPBE": -0.055}, {"member": "Mo on a site of Pt", "note": "The two farthest sites differ by 0.017 eV, or 38% of the largest energy near the fault, so the reference is that uncertain.", "r2SCAN": -0.032, "PBEsol": -0.039, "RPBE": -0.028}, {"member": "Ru on a site of Pt", "note": "In PBEsol the largest moments at the main sites are 0, 0, 0 and 0 μB, unlike r²SCAN's, so its energies are of another magnetic state. In RPBE the largest moments at the main sites are 0, 0.34, 0 and 0 μB, unlike r²SCAN's, so its energies are of another magnetic state. r²SCAN magnetised the whole cell, though the host isn't a magnet.", "r2SCAN": 0.013, "PBEsol": 0.031, "RPBE": 0.032}, {"member": "Rh on a site of Pt", "note": "In PBEsol the largest moments at the main sites are 0, 0, 0 and 0 μB, unlike r²SCAN's, so its energies are of another magnetic state. In RPBE the largest moments at the main sites are 0, 0, 0 and 0 μB, unlike r²SCAN's, so its energies are of another magnetic state. r²SCAN magnetised the whole cell, though the host isn't a magnet.", "r2SCAN": 0.031, "PBEsol": 0.028, "RPBE": 0.025}, {"member": "Pd on a site of Pt", "r2SCAN": -0.004, "PBEsol": -0.003, "RPBE": -0.009}, {"member": "Ag on a site of Pt", "r2SCAN": -0.063, "PBEsol": -0.058, "RPBE": -0.066}, {"member": "Cd on a site of Pt", "r2SCAN": -0.106, "PBEsol": -0.106, "RPBE": -0.108}, {"member": "In on a site of Pt", "r2SCAN": -0.118, "PBEsol": -0.129, "RPBE": -0.12}, {"member": "Sn on a site of Pt", "r2SCAN": -0.138, "PBEsol": -0.153, "RPBE": -0.137}, {"member": "Sb on a site of Pt", "r2SCAN": -0.2, "PBEsol": -0.214, "RPBE": -0.197}, {"member": "Te on a site of Pt", "r2SCAN": -0.313, "PBEsol": -0.313, "RPBE": -0.286}, {"member": "La on a site of Pt", "r2SCAN": -0.54, "PBEsol": -0.465, "RPBE": -0.454}, {"member": "Hf on a site of Pt", "r2SCAN": -0.103, "PBEsol": -0.114, "RPBE": -0.098, "r2SCAN in VASP": -0.097}, {"member": "Ta on a site of Pt", "r2SCAN": -0.049, "PBEsol": -0.066, "RPBE": -0.048}, {"member": "W on a site of Pt", "note": "The two farthest sites differ by 0.017 eV, or 38% of the largest energy near the fault, so the reference is that uncertain.", "r2SCAN": -0.028, "PBEsol": -0.042, "RPBE": -0.027}, {"member": "Re on a site of Pt", "note": "The two farthest sites differ by 0.016 eV, or 40% of the largest energy near the fault, so the reference is that uncertain.", "r2SCAN": -0.012, "PBEsol": -0.02, "RPBE": -0.011}, {"member": "Os on a site of Pt", "r2SCAN": 0.029, "PBEsol": 0.015, "RPBE": 0.023}, {"member": "Ir on a site of Pt", "r2SCAN": 0.042, "PBEsol": 0.031, "RPBE": 0.035}, {"member": "Au on a site of Pt", "r2SCAN": -0.073, "PBEsol": -0.065, "RPBE": -0.068}, {"member": "Pb on a site of Pt", "r2SCAN": -0.262, "PBEsol": -0.256, "RPBE": -0.247}, {"member": "Bi on a site of Pt", "r2SCAN": -0.356, "PBEsol": -0.35, "RPBE": -0.332}], "agreement": {"margin": 0.01, "all methods": {"on_each_member's_sign": {"agree": 39, "disagree": 1, "too_close_to_tell": 6}, "on_each_pair's_order": {"agree": 904, "disagree": 45, "too_close_to_tell": 86}}, "PBEsol against r2SCAN": {"on_each_member's_sign": {"agree": 39, "disagree": 1, "too_close_to_tell": 6}, "on_each_pair's_order": {"agree": 916, "disagree": 42, "too_close_to_tell": 77}, "mean_difference": 0.00411, "mean_absolute_difference_as_percent_of_the_mean_size": 22.1, "mean_absolute_difference_in_changes_between_members_as_percent_of_their_mean_size": 24.7}, "RPBE against r2SCAN": {"on_each_member's_sign": {"agree": 41, "disagree": 0, "too_close_to_tell": 5}, "on_each_pair's_order": {"agree": 951, "disagree": 8, "too_close_to_tell": 76}, "mean_difference": 0.00167, "mean_absolute_difference_as_percent_of_the_mean_size": 16.9, "mean_absolute_difference_in_changes_between_members_as_percent_of_their_mean_size": 18.6}}}, {"quantity": "the segregation energy on the next site, 3.5 Å from the fault's middle, in eV", "methods_and_checks": ["Each energy is against a site far from the fault, and is negative where the fault binds the guest. r²SCAN relaxed a member in our DFT code, with plane waves and PAW, and any other functional is a single point on that structure, scaled to its own volume but for HSE06 and TASK. These segregation energies haven't been checked against measurements."], "members": [{"member": "a vacancy of Pt", "r2SCAN": -0.019, "PBEsol": -0.023, "RPBE": -0.022}, {"member": "Li on a site of Pt", "r2SCAN": -0.044, "PBEsol": -0.046, "RPBE": -0.042}, {"member": "Be on a site of Pt", "r2SCAN": -0.011, "PBEsol": -0.013, "RPBE": -0.016}, {"member": "Mg on a site of Pt", "r2SCAN": -0.073, "PBEsol": -0.074, "RPBE": -0.068}, {"member": "Al on a site of Pt", "r2SCAN": -0.035, "PBEsol": -0.044, "RPBE": -0.035}, {"member": "Si on a site of Pt", "r2SCAN": -0.012, "PBEsol": -0.023, "RPBE": -0.022}, {"member": "P on a site of Pt", "note": "The guest lies 0.67 Å off its site at the reference, and not every direction was tried at each site. ", "r2SCAN": -0.077, "PBEsol": -0.07, "RPBE": -0.068}, {"member": "S on a site of Pt", "note": "The guest lies 0.73 Å off its site at the reference, and not every direction was tried at each site. ", "r2SCAN": -0.086, "PBEsol": -0.092, "RPBE": -0.083}, {"member": "Ca on a site of Pt", "r2SCAN": -0.192, "PBEsol": -0.168, "RPBE": -0.168}, {"member": "Sc on a site of Pt", "r2SCAN": -0.123, "PBEsol": -0.119, "RPBE": -0.111}, {"member": "Ti on a site of Pt", "note": "The two farthest sites differ by 0.016 eV, or 27% of the largest energy near the fault, so the reference is that uncertain.", "r2SCAN": -0.059, "PBEsol": -0.068, "RPBE": -0.059}, {"member": "V on a site of Pt", "note": "The two farthest sites differ by 0.019 eV, or 42% of the largest energy near the fault, so the reference is that uncertain. In PBEsol the largest moments at the main sites are 0, 0, 0 and 0 μB, unlike r²SCAN's, so its energies are of another magnetic state. In RPBE the largest moments at the main sites are 0, 0, 0 and 0 μB, unlike r²SCAN's, so its energies are of another magnetic state.", "r2SCAN": -0.015, "PBEsol": -0.026, "RPBE": -0.02}, {"member": "Cr on a site of Pt", "note": "r²SCAN magnetised the whole cell, though the host isn't a magnet.", "r2SCAN": -0.035, "PBEsol": -0.024, "RPBE": -0.027}, {"member": "Mn on a site of Pt", "r2SCAN": -0.052, "PBEsol": -0.038, "RPBE": -0.042}, {"member": "Fe on a site of Pt", "note": "r²SCAN magnetised the whole cell, though the host isn't a magnet.", "r2SCAN": -0.03, "PBEsol": -0.027, "RPBE": -0.028}, {"member": "Co on a site of Pt", "note": "r²SCAN magnetised the whole cell, though the host isn't a magnet.", "r2SCAN": -0.023, "PBEsol": -0.011, "RPBE": -0.015}, {"member": "Ni on a site of Pt", "note": "r²SCAN magnetised the whole cell, though the host isn't a magnet.", "r2SCAN": -0.03, "PBEsol": -0.006, "RPBE": -0.011}, {"member": "Cu on a site of Pt", "r2SCAN": -0.021, "PBEsol": -0.02, "RPBE": -0.02}, {"member": "Zn on a site of Pt", "r2SCAN": -0.038, "PBEsol": -0.04, "RPBE": -0.038}, {"member": "Ga on a site of Pt", "r2SCAN": -0.034, "PBEsol": -0.041, "RPBE": -0.036}, {"member": "Ge on a site of Pt", "r2SCAN": -0.039, "PBEsol": -0.052, "RPBE": -0.046}, {"member": "As on a site of Pt", "r2SCAN": -0.127, "PBEsol": -0.099, "RPBE": -0.111}, {"member": "Se on a site of Pt", "note": "The guest lies 0.44 Å off its site at the reference, and not every direction was tried at each site. ", "r2SCAN": -0.103, "PBEsol": -0.092, "RPBE": -0.086}, {"member": "Y on a site of Pt", "r2SCAN": -0.23, "PBEsol": -0.204, "RPBE": -0.197}, {"member": "Zr on a site of Pt", "r2SCAN": -0.153, "PBEsol": -0.147, "RPBE": -0.133}, {"member": "Nb on a site of Pt", "r2SCAN": -0.087, "PBEsol": -0.092, "RPBE": -0.079}, {"member": "Mo on a site of Pt", "note": "The two farthest sites differ by 0.017 eV, or 38% of the largest energy near the fault, so the reference is that uncertain.", "r2SCAN": -0.032, "PBEsol": -0.044, "RPBE": -0.035}, {"member": "Ru on a site of Pt", "note": "In PBEsol the largest moments at the main sites are 0, 0, 0 and 0 μB, unlike r²SCAN's, so its energies are of another magnetic state. In RPBE the largest moments at the main sites are 0, 0.34, 0 and 0 μB, unlike r²SCAN's, so its energies are of another magnetic state. r²SCAN magnetised the whole cell, though the host isn't a magnet.", "r2SCAN": -0.011, "PBEsol": 0.001, "RPBE": 0.003}, {"member": "Rh on a site of Pt", "note": "In PBEsol the largest moments at the main sites are 0, 0, 0 and 0 μB, unlike r²SCAN's, so its energies are of another magnetic state. In RPBE the largest moments at the main sites are 0, 0, 0 and 0 μB, unlike r²SCAN's, so its energies are of another magnetic state. r²SCAN magnetised the whole cell, though the host isn't a magnet.", "r2SCAN": -0.009, "PBEsol": 0.0, "RPBE": 0.0}, {"member": "Pd on a site of Pt", "r2SCAN": -0.015, "PBEsol": -0.011, "RPBE": -0.012}, {"member": "Ag on a site of Pt", "r2SCAN": -0.057, "PBEsol": -0.046, "RPBE": -0.048}, {"member": "Cd on a site of Pt", "r2SCAN": -0.089, "PBEsol": -0.078, "RPBE": -0.078}, {"member": "In on a site of Pt", "r2SCAN": -0.093, "PBEsol": -0.089, "RPBE": -0.083}, {"member": "Sn on a site of Pt", "r2SCAN": -0.088, "PBEsol": -0.089, "RPBE": -0.081}, {"member": "Sb on a site of Pt", "r2SCAN": -0.098, "PBEsol": -0.104, "RPBE": -0.096}, {"member": "Te on a site of Pt", "r2SCAN": -0.151, "PBEsol": -0.156, "RPBE": -0.144}, {"member": "La on a site of Pt", "r2SCAN": -0.368, "PBEsol": -0.298, "RPBE": -0.303}, {"member": "Hf on a site of Pt", "r2SCAN": -0.136, "PBEsol": -0.135, "RPBE": -0.122, "r2SCAN in VASP": -0.131}, {"member": "Ta on a site of Pt", "r2SCAN": -0.085, "PBEsol": -0.092, "RPBE": -0.079}, {"member": "W on a site of Pt", "note": "The two farthest sites differ by 0.017 eV, or 38% of the largest energy near the fault, so the reference is that uncertain.", "r2SCAN": -0.038, "PBEsol": -0.05, "RPBE": -0.039}, {"member": "Re on a site of Pt", "note": "The two farthest sites differ by 0.016 eV, or 40% of the largest energy near the fault, so the reference is that uncertain.", "r2SCAN": -0.002, "PBEsol": -0.016, "RPBE": -0.008}, {"member": "Os on a site of Pt", "r2SCAN": 0.013, "PBEsol": 0.001, "RPBE": 0.006}, {"member": "Ir on a site of Pt", "r2SCAN": 0.01, "PBEsol": 0.005, "RPBE": 0.008}, {"member": "Au on a site of Pt", "r2SCAN": -0.036, "PBEsol": -0.028, "RPBE": -0.03}, {"member": "Pb on a site of Pt", "r2SCAN": -0.129, "PBEsol": -0.12, "RPBE": -0.117}, {"member": "Bi on a site of Pt", "r2SCAN": -0.177, "PBEsol": -0.168, "RPBE": -0.164}], "agreement": {"margin": 0.01, "all methods": {"on_each_member's_sign": {"agree": 40, "disagree": 0, "too_close_to_tell": 6}, "on_each_pair's_order": {"agree": 843, "disagree": 6, "too_close_to_tell": 186}}, "PBEsol against r2SCAN": {"on_each_member's_sign": {"agree": 40, "disagree": 0, "too_close_to_tell": 6}, "on_each_pair's_order": {"agree": 844, "disagree": 6, "too_close_to_tell": 185}, "mean_difference": 0.00354, "mean_absolute_difference_as_percent_of_the_mean_size": 14.0, "mean_absolute_difference_in_changes_between_members_as_percent_of_their_mean_size": 20.4}, "RPBE against r2SCAN": {"on_each_member's_sign": {"agree": 41, "disagree": 0, "too_close_to_tell": 5}, "on_each_pair's_order": {"agree": 862, "disagree": 2, "too_close_to_tell": 171}, "mean_difference": 0.00726, "mean_absolute_difference_as_percent_of_the_mean_size": 12.9, "mean_absolute_difference_in_changes_between_members_as_percent_of_their_mean_size": 16.7}}}]}